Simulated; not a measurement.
{"material": "Fm-3m RaF₂(110) on P31c Si₃N₄(10-10)", "family": "junctions of semiconductors and insulators", "design": {"substrate": "Si3N4 P31c", "film": "RaF2", "fit": 1}, "method": "One abrupt interface between two stoichiometric slabs in vacuum, at 0 K, with the film strained to the substrate. Indices are on the axes of each space group's standard setting. Each crystal was relaxed beforehand in r²SCAN+rVV10 in VASP. The learned potential PET-MAD ranked its faces and endings, and with D3 chose the arrangement, and but for magnetic metals and some other magnets set the film's thinning and inner displacements and each slab's far face, which DFT holds as they are. r²SCAN+rVV10 in our DFT code (PAW, 480 eV, dipole correction) relaxed up to 6 Å on each side of the interface, and the same atoms of each slab alone, for up to three pairs of endings. The values are those of the pair with the highest work of separation less the cost of its two cuts, which is the potential's less what the bare slabs gain in DFT. Band edges are those of the unstrained bulk crystals in HSE06, plus any spin–orbit shift from r²SCAN in VASP, lined up by the atoms' potentials in each slab's middle, and followed to the interface along any field there.", "check_against_measurements": {"summary": "The valence offsets were compared with published measurements on 103 pairs, whatever face was measured, and the conduction offsets on 40, many of them derived from measured gaps. They were 0.91 and 0.93 eV off (root mean square). Half of the valence offsets were within 0.38 eV, but 19 missed by over 1 eV, and the worst by 3.9 eV. Sorted afterwards, those with a face that is said to be made neutral by a partly filled plane, or with a warning of a field, did no better than predicting no change, and those with a gap of over 6 eV were about 1.2 eV off. The work and the dipole are unchecked. About a fifth of the library was added after this comparison: most of its magnets, ordered alloys and semimetals, every crystal of over 24 atoms, and those with Pr, Nd or a noble gas.", "properties": {"valence offset": {"bar": "missed, with a mean error in a change of 0.92 eV, against a bar of 0.35 and 1.76 for predicting no change", "least_change_taken_as_resolved": "0.95 eV"}, "conduction offset": {"bar": "missed, with a mean error in a change of 0.70 eV, against a bar of 0.35 and 1.42 for predicting no change", "least_change_taken_as_resolved": "0.95 eV"}}}, "warnings": ["Only those faces of Si₃N₄ that have small cells were tried, so it may have one of lower energy.", "Nothing tests how far the two crystals would react in time, or whether this interface could be grown. Other faces, endings or oxygen contents can give very different values."], "caution": "Some of these results are doubtful; see the notes after them.", "substrate": {"formula": "Si3N4", "space_group": "P31c", "lattice_lengths_A": [7.744, 7.744, 5.614], "face": "(10-10)", "cells_in_the_ending": 1, "outer_planes_before_relaxing": "Si, SiN at 0.7 Å, N₄ at 1.2 Å, Si at 1.7 Å (the cut goes through a plane of Si₂, and leaves it partly filled, with Si)", "on_the_relaxed_bare_face": "each element's outermost atom lies at a depth of 0.0 Å for Si and 0.1 Å for N", "hse06_gap_eV": 6.14, "r2scan_rvv10_gap_without_spin_orbit_coupling_eV": 5.31, "spin_orbit_coupling_included": false, "bare_ionisation_energy_eV": 6.66, "bare_electron_affinity_eV": 0.52}, "film": {"formula": "RaF2", "space_group": "Fm-3m", "lattice_lengths_A": [6.355, 6.355, 6.355], "face": "(110)", "cells_in_the_ending": 1, "outer_planes_before_relaxing": "RaF₂, RaF₂ at 2.2 Å", "on_the_relaxed_bare_face": "each element's outermost atom lies at a depth of 0.0 Å for F and 0.0 Å for Ra", "note": "The lattice lengths are the unstrained crystal's, and the bare levels the strained film's.", "hse06_gap_eV": 7.8, "r2scan_rvv10_gap_without_spin_orbit_coupling_eV": 6.5, "spin_orbit_coupling_included": true, "bare_ionisation_energy_eV": 7.77, "bare_electron_affinity_eV": -0.04}, "fit": "3 cells of RaF₂(110) on 2 of Si₃N₄(10-10), with [1-1-2] along [1-210], in 86.9 Å² and 249 atoms; the film is strained by +2.0% and −0.5% in the plane and −0.4% along its normal", "values": {"valence_offset_eV": -6.55, "conduction_offset_eV": -4.89, "work_of_separation_J_per_m2": 0.91, "shortest_distance_across_A": 1.58, "interface_dipole_eV": -5.45, "alignment": "staggered (type II), with the lower conduction edge in RaF₂ and the higher valence edge in Si₃N₄"}, "standard_errors": {"valence_offset_eV": 0.11, "conduction_offset_eV": 0.11, "interface_dipole_eV": 0.11}, "definitions": {"valence_offset_eV": "The film's valence edge less the substrate's.", "conduction_offset_eV": "The film's conduction edge less the substrate's.", "work_of_separation_J_per_m2": "The energy to part the interface into two relaxed slabs, with the film still strained.", "shortest_distance_across_A": "The shortest distance between an atom of the substrate and one of the film.", "interface_dipole_eV": "How far joining raises the film's levels against the substrate's, from where a common vacuum level puts them.", "standard_errors": "Rough allowances for tied endings, a field in a slab, charge in r²SCAN's bands or a semimetal's gap on the k-mesh. They aren't statistical, and leave out the method's own error."}, "search": ["the learned potential PET-MAD, with D3's dispersion, relaxed 32 placings of 2 pairs of endings, and has a work of separation of 2.03 J/m² for this one", "Si₃N₄ ends, before relaxing and in one cell of its face, in Si, SiN at 0.7 Å, N₄ at 1.2 Å, Si at 1.7 Å (the cut goes through a plane of Si₂, and leaves it partly filled, with Si)", "RaF₂ ends, before relaxing and in one cell of its face, in RaF₂, RaF₂ at 2.2 Å"], "other_endings": ["in the same DFT with Si₃N₄ ending in N₂, Si₂N at 0.5 Å, Si at 1.1 Å, Si at 1.7 Å (the cut goes through a plane of N₄, and leaves it partly filled, with N₂), which ranks 0.90 J/m² behind: valence offset +0.56 eV, conduction offset +2.22 eV, dipole −0.11 eV and work of separation 0.24 J/m², with a bare ionisation energy of 8.43 eV for Si₃N₄ and Ra–N nearest across (its joined cell's furthest atom, of N, moved 1.20 Å; less sure, for a rearranged joined cell, a rearranged bare slab and an unsettled relaxation)"], "bonding": "shortest distance across 1.58 Å (F–Si, the film's atom first); contacts within 1.17 times their covalent radii and 0.7 Å of both atoms' shortest: F–Si 2.3 per nm² at 1.58–1.60 Å, Ra–N 5.8 per nm² at 3.17–3.38 Å, Ra–Si 2.3 per nm² at 3.65–3.71 Å", "structure": {"cell_A": [[0.0, 7.744, 0.0], [-11.227, 0.0, 0.0], [0.0, 0.0, 51.84]], "symbols": "Si Si N N N N N Si Si Si Si N N N N N N Si Si Si Si N N N N N Si Si Si Si N N N N N Si Si Si Si N N N N N N Si Si Si Si N N N N N Si Si Si Si N N N N N Si Si Si Si N N N N N N Si Si Si Si N N N N N Si Si Si Si N N N N N Si Si Si Si N N N N N N Si Si Si Si N N N N N Si Si Si Si N N N N N Si Si Si Si N N N N N N Si Si Si Si N N N N N Si Si Si Si N N N N N Si Si Si Si N N N N N N Si Si Si Si N N N N N Si Si Ra F F Ra F F Ra F F Ra F F Ra F F Ra F F Ra F F Ra F F Ra F F Ra F F Ra F F Ra F F Ra F F Ra F F Ra F F Ra F F Ra F F Ra F F Ra F F Ra F F Ra F F Ra F F Ra F F Ra F F Ra F F Ra F F Ra F F", "substrate_atoms": 168, "positions_from_the_learned_potential_A": [[-0.04, 0.75, 6.55], [-2.97, 2.34, 7.17], [-4.02, 1.05, 6.69], [-1.34, 1.63, 7.02], [-3.43, 3.83, 6.82], [-5.53, 6.88, 7.04], [-2.66, 6.31, 7.39], [-3.93, 7.31, 7.65], [-1.16, 6.42, 8.16], [-1.21, 1.58, 8.84], [-2.96, 4.72, 8.14], [-1.27, 4.86, 8.83], [-2.72, 2.3, 8.99], [-4.03, 7.73, 9.32], [-1.15, 7.7, 9.33], [-5.45, 2.43, 9.33], [-4.15, 4.97, 9.45], [-0.03, 4.11, 9.76], [-4.01, 1.61, 9.85], [-4.0, 6.41, 10.4], [-1.17, 7.4, 11.0], [-5.39, 6.51, 11.42], [-2.6, 6.5, 11.4], [-0.32, 3.87, 11.5], [-4.08, 1.69, 11.57], [-1.28, 1.16, 11.88], [-0.0, 2.3, 12.15], [-0.0, 5.22, 12.53], [-2.81, 1.35, 12.7], [-2.81, 6.17, 13.08], [-4.08, 5.03, 13.35], [-1.28, 5.56, 13.66], [-3.12, 7.74, 13.73], [-5.4, 2.66, 13.83], [-2.59, 2.63, 13.85], [-3.97, 3.56, 14.27], [-1.17, 2.56, 14.85], [-1.17, 5.5, 15.39], [-2.81, 0.22, 15.42], [-1.28, 1.03, 15.66], [-2.59, 6.32, 15.95], [-3.97, 3.87, 15.97], [-1.16, 3.87, 15.97], [-5.4, 6.32, 15.99], [-4.08, 1.03, 16.27], [-0.0, 0.22, 16.52], [-3.97, 5.5, 16.54], [-3.97, 2.56, 17.09], [-1.17, 3.56, 17.67], [-5.4, 2.63, 18.08], [-2.59, 2.66, 18.1], [-0.32, 0.0, 18.2], [-4.08, 5.56, 18.28], [-1.28, 5.03, 18.58], [-0.0, 6.17, 18.85], [-0.0, 1.35, 19.24], [-2.81, 5.22, 19.4], [-2.81, 2.3, 19.79], [-4.08, 1.16, 20.06], [-1.25, 1.74, 20.38], [-3.11, 3.88, 20.47], [-5.4, 6.5, 20.54], [-2.58, 6.5, 20.53], [-3.97, 7.4, 20.92], [-1.17, 6.42, 21.53], [-1.15, 1.65, 22.1], [-2.81, 4.11, 22.17], [-1.32, 4.98, 22.5], [-2.6, 2.45, 22.63], [-3.96, 7.72, 22.59], [-1.23, 0.0, 22.59], [-5.49, 2.33, 22.95], [-4.05, 4.87, 23.12], [-0.12, 4.68, 23.79], [-3.96, 1.59, 23.12], [-4.01, 6.47, 23.76], [-1.18, 7.32, 24.23], [-5.54, 6.31, 24.5], [-2.74, 6.8, 24.9], [-0.59, 3.79, 25.17], [-4.07, 1.61, 24.88], [-1.25, 1.01, 25.26], [-0.12, 2.25, 24.79], [-2.91, 0.64, 25.61], [-5.66, 0.75, 6.55], [-8.59, 2.34, 7.17], [-9.63, 1.05, 6.69], [-6.95, 1.63, 7.02], [-9.04, 3.83, 6.82], [-11.15, 6.88, 7.04], [-8.28, 6.31, 7.39], [-9.55, 7.31, 7.65], [-6.77, 6.42, 8.16], [-6.82, 1.58, 8.84], [-8.57, 4.72, 8.14], [-6.88, 4.86, 8.83], [-8.33, 2.3, 8.99], [-9.64, 7.73, 9.32], [-6.77, 7.7, 9.33], [-11.06, 2.43, 9.33], [-9.76, 4.97, 9.45], [-5.64, 4.11, 9.76], [-9.63, 1.61, 9.85], [-9.61, 6.41, 10.4], [-6.79, 7.4, 11.0], [-11.0, 6.51, 11.42], [-8.21, 6.5, 11.4], [-5.93, 3.87, 11.5], [-9.7, 1.69, 11.57], [-6.89, 1.16, 11.88], [-5.61, 2.3, 12.15], [-5.61, 5.22, 12.53], [-8.42, 1.35, 12.7], [-8.42, 6.17, 13.08], [-9.7, 5.03, 13.35], [-6.89, 5.56, 13.66], [-8.74, 7.74, 13.73], [-11.01, 2.66, 13.83], [-8.2, 2.63, 13.85], [-9.59, 3.56, 14.27], [-6.78, 2.56, 14.85], [-6.78, 5.5, 15.39], [-8.42, 0.22, 15.42], [-6.89, 1.03, 15.66], [-8.2, 6.32, 15.95], [-9.58, 3.87, 15.97], [-6.78, 3.87, 15.97], [-11.01, 6.32, 15.99], [-9.7, 1.03, 16.27], [-5.61, 0.22, 16.52], [-9.59, 5.5, 16.54], [-9.59, 2.56, 17.09], [-6.78, 3.56, 17.67], [-11.01, 2.63, 18.08], [-8.2, 2.66, 18.1], [-5.93, 0.0, 18.2], [-9.7, 5.56, 18.28], [-6.89, 5.03, 18.58], [-5.61, 6.17, 18.85], [-5.61, 1.35, 19.24], [-8.42, 5.22, 19.4], [-8.42, 2.3, 19.79], [-9.7, 1.16, 20.06], [-6.86, 1.74, 20.37], [-8.74, 3.88, 20.48], [-11.01, 6.5, 20.53], [-8.19, 6.52, 20.51], [-9.59, 7.41, 20.95], [-6.81, 6.43, 21.53], [-6.81, 1.64, 22.08], [-8.47, 4.1, 22.19], [-6.96, 4.97, 22.49], [-8.23, 2.44, 22.64], [-9.59, 7.7, 22.62], [-6.85, 0.01, 22.6], [-11.1, 2.33, 23.0], [-9.69, 4.88, 23.14], [-5.73, 4.7, 23.72], [-9.57, 1.56, 23.21], [-9.58, 6.46, 23.83], [-6.84, 7.37, 24.28], [-11.14, 6.3, 24.58], [-8.35, 6.85, 24.94], [-5.97, 3.8, 25.14], [-9.73, 1.57, 24.94], [-6.83, 1.05, 25.22], [-5.74, 2.23, 24.74], [-8.47, 0.79, 25.92], [-7.18, 5.3, 45.29], [-8.22, 0.04, 45.19], [-6.14, 2.8, 45.18], [-7.18, 1.42, 43.15], [-4.38, 1.45, 43.06], [-6.24, 6.55, 43.07], [-7.18, 5.3, 40.77], [-8.14, 0.14, 40.77], [-6.23, 2.71, 40.77], [-7.18, 1.42, 38.53], [-4.4, 1.43, 38.53], [-6.23, 6.58, 38.53], [-7.18, 5.3, 36.3], [-8.14, 0.14, 36.29], [-6.23, 2.71, 36.29], [-7.18, 1.42, 34.06], [-4.4, 1.43, 34.06], [-6.23, 6.58, 34.06], [-7.2, 5.32, 31.63], [-8.26, 0.14, 32.02], [-6.0, 2.94, 32.23], [-7.11, 1.42, 29.51], [-4.42, 1.61, 29.37], [-5.53, 7.62, 31.2], [-7.18, 5.23, 27.17], [-7.93, 6.59, 29.37], [-6.21, 4.03, 29.37], [-10.92, 0.13, 45.29], [-0.73, 2.62, 45.19], [-9.88, 5.38, 45.18], [-10.92, 4.0, 43.15], [-8.12, 4.03, 43.06], [-9.98, 1.38, 43.07], [-10.92, 0.13, 40.77], [-0.65, 2.72, 40.77], [-9.97, 5.29, 40.77], [-10.92, 4.0, 38.53], [-8.14, 4.01, 38.53], [-9.97, 1.42, 38.53], [-10.92, 0.13, 36.3], [-0.65, 2.72, 36.29], [-9.97, 5.29, 36.29], [-10.92, 4.0, 34.06], [-8.14, 4.01, 34.06], [-9.97, 1.42, 34.06], [-10.89, 0.09, 31.75], [-0.71, 2.69, 31.96], [-10.11, 5.29, 31.89], [-11.03, 3.58, 29.58], [-8.72, 3.12, 30.87], [-9.85, 1.05, 29.44], [-10.95, 7.28, 27.55], [-1.26, 1.3, 29.01], [-9.78, 4.87, 27.74], [-3.44, 2.71, 45.29], [-4.47, 5.2, 45.19], [-2.39, 0.22, 45.18], [-3.43, 6.59, 43.15], [-0.63, 6.62, 43.06], [-2.5, 3.96, 43.07], [-3.44, 2.71, 40.77], [-4.4, 5.3, 40.77], [-2.49, 0.13, 40.77], [-3.44, 6.59, 38.53], [-0.65, 6.59, 38.53], [-2.49, 4.0, 38.53], [-3.44, 2.71, 36.3], [-4.4, 5.3, 36.29], [-2.49, 0.13, 36.29], [-3.44, 6.59, 34.06], [-0.65, 6.59, 34.06], [-2.49, 4.0, 34.06], [-3.47, 2.74, 31.53], [-4.07, 5.3, 31.79], [-2.4, 0.21, 31.98], [-3.43, 6.88, 29.68], [-0.71, 6.22, 29.81], [-2.49, 4.22, 29.14], [-3.06, 4.09, 26.5], [-4.64, 5.94, 27.57], [-3.17, 0.62, 27.18]], "relaxed_positions_A": [[-0.04, 0.75, 6.55], [-2.97, 2.34, 7.17], [-4.02, 1.05, 6.69], [-1.34, 1.63, 7.02], [-3.43, 3.83, 6.82], [-5.53, 6.88, 7.04], [-2.66, 6.31, 7.39], [-3.93, 7.31, 7.65], [-1.16, 6.42, 8.16], [-1.21, 1.58, 8.84], [-2.96, 4.72, 8.14], [-1.27, 4.86, 8.83], [-2.72, 2.3, 8.99], [-4.03, 7.73, 9.32], [-1.15, 7.7, 9.33], [-5.45, 2.43, 9.33], [-4.15, 4.97, 9.45], [-0.03, 4.11, 9.76], [-4.01, 1.61, 9.85], [-4.0, 6.41, 10.4], [-1.17, 7.4, 11.0], [-5.39, 6.51, 11.42], [-2.6, 6.5, 11.4], [-0.32, 3.87, 11.5], [-4.08, 1.69, 11.57], [-1.28, 1.16, 11.88], [-0.0, 2.3, 12.15], [-0.0, 5.22, 12.53], [-2.81, 1.35, 12.7], [-2.81, 6.17, 13.08], [-4.08, 5.03, 13.35], [-1.28, 5.56, 13.66], [-3.12, 7.74, 13.73], [-5.4, 2.66, 13.83], [-2.59, 2.63, 13.85], [-3.97, 3.56, 14.27], [-1.17, 2.56, 14.85], [-1.17, 5.5, 15.39], [-2.81, 0.22, 15.42], [-1.28, 1.03, 15.66], [-2.59, 6.32, 15.95], [-3.97, 3.87, 15.97], [-1.16, 3.87, 15.97], [-5.4, 6.32, 15.99], [-4.08, 1.03, 16.27], [-0.0, 0.22, 16.52], [-3.97, 5.5, 16.54], [-3.97, 2.56, 17.09], [-1.17, 3.56, 17.67], [-5.4, 2.63, 18.08], [-2.59, 2.66, 18.1], [-0.32, 0.0, 18.2], [-4.08, 5.56, 18.28], [-1.28, 5.03, 18.58], [-0.0, 6.17, 18.85], [-0.0, 1.35, 19.24], [-2.81, 5.22, 19.4], [-2.81, 2.3, 19.79], [-4.08, 1.16, 20.06], [-1.26, 1.73, 20.35], [-3.11, 3.88, 20.46], [-5.4, 6.51, 20.53], [-2.58, 6.51, 20.51], [-3.98, 7.4, 20.94], [-1.19, 6.42, 21.53], [-1.19, 1.64, 22.08], [-2.83, 4.12, 22.18], [-1.34, 4.99, 22.5], [-2.62, 2.45, 22.6], [-3.95, 7.71, 22.6], [-1.22, 0.01, 22.58], [-5.5, 2.32, 22.96], [-4.07, 4.9, 23.09], [-0.16, 4.72, 23.82], [-3.96, 1.58, 23.15], [-3.96, 6.46, 23.81], [-1.18, 7.35, 24.25], [-5.51, 6.34, 24.53], [-2.72, 6.85, 24.9], [-0.64, 3.83, 25.14], [-4.08, 1.61, 24.92], [-1.23, 1.03, 25.25], [-0.18, 2.31, 24.79], [-2.88, 0.66, 25.62], [-5.66, 0.75, 6.55], [-8.59, 2.34, 7.17], [-9.63, 1.05, 6.69], [-6.95, 1.63, 7.02], [-9.04, 3.83, 6.82], [-11.15, 6.88, 7.04], [-8.28, 6.31, 7.39], [-9.55, 7.31, 7.65], [-6.77, 6.42, 8.16], [-6.82, 1.58, 8.84], [-8.57, 4.72, 8.14], [-6.88, 4.86, 8.83], [-8.33, 2.3, 8.99], [-9.64, 7.73, 9.32], [-6.77, 7.7, 9.33], [-11.06, 2.43, 9.33], [-9.76, 4.97, 9.45], [-5.64, 4.11, 9.76], [-9.63, 1.61, 9.85], [-9.61, 6.41, 10.4], [-6.79, 7.4, 11.0], [-11.0, 6.51, 11.42], [-8.21, 6.5, 11.4], [-5.93, 3.87, 11.5], [-9.7, 1.69, 11.57], [-6.89, 1.16, 11.88], [-5.61, 2.3, 12.15], [-5.61, 5.22, 12.53], [-8.42, 1.35, 12.7], [-8.42, 6.17, 13.08], [-9.7, 5.03, 13.35], [-6.89, 5.56, 13.66], [-8.74, 7.74, 13.73], [-11.01, 2.66, 13.83], [-8.2, 2.63, 13.85], [-9.59, 3.56, 14.27], [-6.78, 2.56, 14.85], [-6.78, 5.5, 15.39], [-8.42, 0.22, 15.42], [-6.89, 1.03, 15.66], [-8.2, 6.32, 15.95], [-9.58, 3.87, 15.97], [-6.78, 3.87, 15.97], [-11.01, 6.32, 15.99], [-9.7, 1.03, 16.27], [-5.61, 0.22, 16.52], [-9.59, 5.5, 16.54], [-9.59, 2.56, 17.09], [-6.78, 3.56, 17.67], [-11.01, 2.63, 18.08], [-8.2, 2.66, 18.1], [-5.93, 0.0, 18.2], [-9.7, 5.56, 18.28], [-6.89, 5.03, 18.58], [-5.61, 6.17, 18.85], [-5.61, 1.35, 19.24], [-8.42, 5.22, 19.4], [-8.42, 2.3, 19.79], [-9.7, 1.16, 20.06], [-6.87, 1.73, 20.36], [-8.71, 3.88, 20.47], [-11.01, 6.51, 20.53], [-8.2, 6.5, 20.52], [-9.59, 7.4, 20.95], [-6.8, 6.42, 21.55], [-6.81, 1.64, 22.1], [-8.46, 4.12, 22.21], [-6.95, 4.98, 22.53], [-8.25, 2.45, 22.62], [-9.58, 7.72, 22.62], [-6.85, 0.0, 22.61], [-11.14, 2.34, 22.95], [-9.68, 4.9, 23.15], [-5.72, 4.72, 23.81], [-9.62, 1.61, 23.15], [-9.59, 6.48, 23.83], [-6.77, 7.36, 24.29], [-11.12, 6.34, 24.56], [-8.37, 6.95, 24.98], [-6.01, 3.83, 25.2], [-9.76, 1.67, 24.92], [-6.82, 1.1, 25.23], [-5.71, 2.3, 24.76], [-8.46, 0.85, 25.49], [-7.18, 5.22, 45.72], [-8.21, -0.04, 45.61], [-6.13, 2.72, 45.6], [-7.17, 1.35, 43.57], [-4.37, 1.38, 43.49], [-6.24, 6.47, 43.49], [-7.18, 5.22, 41.2], [-8.14, 0.06, 41.19], [-6.22, 2.64, 41.2], [-7.18, 1.35, 38.96], [-4.39, 1.35, 38.96], [-6.22, 6.51, 38.96], [-7.18, 5.22, 36.72], [-8.14, 0.06, 36.72], [-6.22, 2.64, 36.72], [-7.18, 1.35, 34.48], [-4.39, 1.35, 34.48], [-6.22, 6.51, 34.48], [-7.2, 5.28, 32.24], [-8.28, 0.15, 32.21], [-6.13, 2.75, 32.25], [-7.08, 1.43, 30.18], [-4.14, 1.75, 29.74], [-6.04, 6.73, 30.23], [-7.24, 5.46, 27.84], [-8.86, 7.07, 29.07], [-6.35, 3.15, 28.21], [-10.92, 0.06, 45.72], [-0.73, 2.54, 45.61], [-9.88, 5.31, 45.6], [-10.92, 3.93, 43.57], [-8.12, 3.96, 43.49], [-9.98, 1.31, 43.49], [-10.92, 0.06, 41.2], [-0.65, 2.64, 41.19], [-9.97, 5.22, 41.2], [-10.92, 3.93, 38.96], [-8.14, 3.93, 38.96], [-9.97, 1.34, 38.96], [-10.92, 0.06, 36.72], [-0.65, 2.64, 36.72], [-9.97, 5.22, 36.72], [-10.92, 3.93, 34.48], [-8.14, 3.93, 34.48], [-9.97, 1.34, 34.48], [-10.94, 0.01, 32.3], [-0.7, 2.59, 32.18], [-10.04, 5.23, 32.24], [-10.96, 3.76, 30.01], [-8.38, 3.71, 30.25], [-8.52, 0.96, 27.07], [-11.29, 6.83, 27.69], [-0.25, 1.4, 28.92], [-9.77, 4.77, 27.67], [-3.43, 2.64, 45.72], [-4.47, 5.12, 45.61], [-2.39, 0.14, 45.6], [-3.43, 6.51, 43.57], [-0.63, 6.54, 43.49], [-2.5, 3.89, 43.49], [-3.44, 2.64, 41.2], [-4.39, 5.22, 41.19], [-2.48, 0.05, 41.2], [-3.44, 6.51, 38.96], [-0.65, 6.51, 38.96], [-2.48, 3.93, 38.96], [-3.44, 2.64, 36.72], [-4.39, 5.22, 36.72], [-2.48, 0.05, 36.72], [-3.44, 6.51, 34.48], [-0.65, 6.51, 34.48], [-2.48, 3.93, 34.48], [-3.47, 2.65, 32.33], [-4.07, 5.2, 32.02], [-2.4, 0.16, 32.29], [-3.43, 6.86, 30.09], [-0.64, 6.43, 30.14], [-1.86, 4.92, 28.31], [-3.74, 3.48, 27.68], [-4.57, 5.85, 27.76], [-3.05, 0.62, 27.21]], "largest_force_eV_per_A": 2.206}, "notes_on_the_results": {"warnings": ["The slab of Si₃N₄ carries a field, by which its levels are put 0.24 eV higher at the interface than in its middle. The values are less sure for that.", "Alone, the slab of Si₃N₄ has states deep in its gap, as a face that isn't fully reconstructed does. Its bare levels, the dipole and the work may therefore be far from a real surface's, and so may the line-up where the crystals hardly bond.", "The slab of RaF₂ carries a field, by which its levels are put 0.72 eV lower at the interface than in its middle. The values are less sure for that.", "The joined cell has rearranged, moving an atom of F in RaF₂ by 3.3 Å, and another search could end elsewhere.", "The crystals have begun to react or mix, and the values include that. These atoms have lost at least half of their shortest bonds to their own crystal, and are bonded to the other: 1 F of RaF₂ (from Ra to Si).", "Relaxation hadn't settled in the joined cell (2.21 eV/Å)."]}, "run_times": ["structure search with the learned potential PET-MAD and D3 (249 atoms): 1,283 s on 16 vCPUs (AMD EPYC).", "r²SCAN+rVV10 potentials and edges of a bulk crystal in our DFT code (28 atoms): 8 s on 16 vCPUs (AMD EPYC).", "HSE06 band edges of a bulk crystal in our DFT code (28 atoms): 12 s on 16 vCPUs (AMD EPYC).", "r²SCAN+rVV10 potentials and edges of a bulk crystal in our DFT code (3 atoms): 5 s on 16 vCPUs (AMD EPYC).", "HSE06 band edges of a bulk crystal in our DFT code (3 atoms): 33 s on 16 vCPUs (AMD EPYC).", "r²SCAN+rVV10 relaxation of a slab in our DFT code, 7 runs (81 to 249 atoms): 295 to 5,342 s each on 16 vCPUs (AMD EPYC, Intel Xeon).", "r²SCAN+rVV10 single point of a slab in our DFT code, 2 runs (249 atoms): 306 to 820 s each on 60 vCPUs (AMD EPYC, Intel Xeon).", "r²SCAN+rVV10 relaxation of a slab in our DFT code, 2 runs (168 atoms): 85 to 97 s each on 16 vCPUs (AMD EPYC).", "r²SCAN+rVV10 single point of a slab in our DFT code, 2 runs (168 atoms): 62 to 94 s each on 16 vCPUs (AMD EPYC, Intel Xeon).", "r²SCAN+rVV10 single point of a slab in our DFT code (81 atoms): 178 s on 16 vCPUs (AMD EPYC)."]}